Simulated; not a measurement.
{"material": "Pnma SrIn₂O₄(001) on P-4m2 AlInAs₂(112) [zincblende (110)]", "family": "junctions of semiconductors and insulators", "design": {"substrate": "AlInAs2", "film": "SrIn2O4", "fit": 1}, "method": "One abrupt interface between two stoichiometric slabs in vacuum, at 0 K, with the film strained to the substrate. Indices are on the axes of each space group's standard setting. Each crystal was relaxed beforehand in r²SCAN+rVV10 in VASP. The learned potential PET-MAD ranked its faces and endings, and with D3 chose the arrangement, and but for magnetic metals and some other magnets set the film's thinning and inner displacements and each slab's far face, which DFT holds as they are. r²SCAN+rVV10 in our DFT code (PAW, 480 eV, dipole correction) relaxed up to 6 Å on each side of the interface, and the same atoms of each slab alone, for up to three pairs of endings. The values are those of the pair with the highest work of separation less the cost of its two cuts, which is the potential's less what the bare slabs gain in DFT. Band edges are those of the unstrained bulk crystals in HSE06, plus any spin–orbit shift from r²SCAN in VASP, lined up by the atoms' potentials in each slab's middle, and followed to the interface along any field there.", "check_against_measurements": {"summary": "The valence offsets were compared with published measurements on 103 pairs, whatever face was measured, and the conduction offsets on 40, many of them derived from measured gaps. They were 0.91 and 0.93 eV off (root mean square). Half of the valence offsets were within 0.38 eV, but 19 missed by over 1 eV, and the worst by 3.9 eV. Sorted afterwards, those with a face that is said to be made neutral by a partly filled plane, or with a warning of a field, did no better than predicting no change, and those with a gap of over 6 eV were about 1.2 eV off. The work and the dipole are unchecked. About a fifth of the library was added after this comparison: most of its magnets, ordered alloys and semimetals, every crystal of over 24 atoms, and those with Pr, Nd or a noble gas.", "properties": {"valence offset": {"bar": "missed, with a mean error in a change of 0.92 eV, against a bar of 0.35 and 1.76 for predicting no change", "least_change_taken_as_resolved": "0.95 eV"}, "conduction offset": {"bar": "missed, with a mean error in a change of 0.70 eV, against a bar of 0.35 and 1.42 for predicting no change", "least_change_taken_as_resolved": "0.95 eV"}}}, "warnings": ["AlInAs₂ is a small ordered cell, which stands for a crystal whose mixed atoms are usually disordered. Its gap and band edges may differ from a random one's by a few tenths of an eV.", "Only those faces of SrIn₂O₄ that have small cells were tried, so it may have one of lower energy.", "Nothing tests how far the two crystals would react in time, or whether this interface could be grown. Other faces, endings or oxygen contents can give very different values."], "caution": "Some of these results are doubtful; see the notes after them.", "substrate": {"formula": "AlInAs2", "space_group": "P-4m2", "lattice_lengths_A": [4.14, 4.14, 5.898], "face": "(112)", "cells_in_the_ending": 1, "outer_planes_before_relaxing": "AlInAs₂, AlInAs₂ at 2.2 Å", "on_the_relaxed_bare_face": "each element's outermost atom lies at a depth of 0.0 Å for As, 0.7 Å for In and 0.8 Å for Al", "hse06_gap_eV": 1.4, "r2scan_rvv10_gap_without_spin_orbit_coupling_eV": 1.22, "spin_orbit_coupling_included": true, "bare_ionisation_energy_eV": 5.35, "bare_electron_affinity_eV": 3.95}, "film": {"formula": "SrIn2O4", "space_group": "Pnma", "lattice_lengths_A": [9.829, 3.275, 11.516], "face": "(001)", "cells_in_the_ending": 1, "outer_planes_before_relaxing": "O, SrO at 0.7 Å, In₂ at 1.3 Å, O at 1.6 Å", "on_the_relaxed_bare_face": "each element's outermost atom lies at a depth of 0.0 Å for O, 0.8 Å for Sr and 1.0 Å for In", "note": "The lattice lengths are the unstrained crystal's, and the bare levels the strained film's.", "hse06_gap_eV": 3.49, "r2scan_rvv10_gap_without_spin_orbit_coupling_eV": 2.58, "spin_orbit_coupling_included": true, "bare_ionisation_energy_eV": 6.85, "bare_electron_affinity_eV": 3.37}, "fit": "3 cells of SrIn₂O₄(001) on 2 of AlInAs₂(112), with [110] along [20-1], in 97.3 Å² and 256 atoms; the film is strained by +3.5% and −2.6% in the plane and −0.4% along its normal", "values": {"valence_offset_eV": -2.65, "conduction_offset_eV": -0.56, "work_of_separation_J_per_m2": 1.11, "shortest_distance_across_A": 1.73, "interface_dipole_eV": -1.14, "alignment": "staggered (type II), with the lower conduction edge in SrIn₂O₄ and the higher valence edge in AlInAs₂"}, "standard_errors": {}, "definitions": {"valence_offset_eV": "The film's valence edge less the substrate's.", "conduction_offset_eV": "The film's conduction edge less the substrate's.", "work_of_separation_J_per_m2": "The energy to part the interface into two relaxed slabs, with the film still strained.", "shortest_distance_across_A": "The shortest distance between an atom of the substrate and one of the film.", "interface_dipole_eV": "How far joining raises the film's levels against the substrate's, from where a common vacuum level puts them."}, "search": ["the learned potential PET-MAD, with D3's dispersion, relaxed 32 placings, and has a work of separation of 1.13 J/m² for this one", "AlInAs₂ ends, before relaxing and in one cell of its face, in AlInAs₂, AlInAs₂ at 2.2 Å", "SrIn₂O₄ ends, before relaxing and in one cell of its face, in O, SrO at 0.7 Å, In₂ at 1.3 Å, O at 1.6 Å", "AlInAs₂'s indices are on its ordered cell's axes, and its (112) is the (110) face of its parent zincblende"], "other_endings": [], "bonding": "shortest distance across 1.73 Å (O–Al, the film's atom first); contacts within 1.17 times their covalent radii and 0.7 Å of both atoms' shortest: O–Al 2.1 per nm² at 1.73–1.80 Å, O–As 1.0 per nm² at 1.86 Å, O–In 1.0 per nm² at 2.11 Å, In–As 2.1 per nm² at 2.75–2.85 Å, In–In 1.0 per nm² at 2.84 Å, Sr–As 2.1 per nm² at 2.94–3.33 Å", "structure": {"cell_A": [[5.855, 8.311, 0.0], [-5.855, 8.311, 0.0], [0.0, 0.0, 60.48]], "symbols": "As In Al As As In Al As As In Al As As In Al As As In Al As As In Al As As In Al As As In Al As As In Al As As In Al As As In Al As As In Al As As In Al As As In Al As As In Al As As In Al As As In Al As As In Al As As In Al As As In Al As As In Al As As In Al As O O Sr In In O O O O In In Sr O O O O Sr In In O O O O In In Sr O O O O Sr In In O O O O In In Sr O O O O Sr In In O O O O In In Sr O O O O Sr In In O O O O In In Sr O O O O Sr In In O O O O In In Sr O O O O Sr In In O O O O In In Sr O O O O Sr In In O O O O In In Sr O O O O Sr In In O O O O In In Sr O O O O Sr In In O O O O In In Sr O O O O Sr In In O O O O In In Sr O O O O Sr In In O O O O In In Sr O O", "substrate_atoms": 88, "positions_from_the_learned_potential_A": [[-1.55, 10.13, 7.88], [-0.42, 4.05, 8.64], [5.42, 8.14, 8.69], [4.11, 6.2, 8.06], [1.46, 8.08, 10.21], [-2.91, 10.24, 10.16], [2.93, 6.1, 10.21], [1.48, 4.1, 10.4], [-1.48, 14.33, 12.25], [-0.02, 8.2, 12.38], [-0.01, 4.03, 12.38], [-1.5, 10.36, 12.41], [1.46, 3.96, 14.34], [2.93, 6.12, 14.43], [-2.93, 10.28, 14.43], [1.46, 8.29, 14.52], [-1.46, 10.21, 16.42], [-0.0, 12.37, 16.51], [0.0, 8.22, 16.51], [-1.46, 14.54, 16.6], [1.46, 8.14, 18.5], [-2.93, 10.31, 18.59], [2.93, 6.16, 18.59], [1.46, 4.17, 18.67], [-1.46, 14.39, 20.57], [0.0, 8.25, 20.66], [-0.0, 12.4, 20.66], [-1.46, 10.42, 20.75], [1.46, 4.02, 22.65], [2.93, 6.19, 22.74], [-2.93, 10.34, 22.74], [-4.39, 8.35, 22.83], [-1.56, 10.26, 24.8], [0.04, 4.05, 24.87], [-0.05, 8.32, 24.79], [-1.42, 14.6, 24.85], [1.39, 8.17, 26.77], [-2.81, 10.43, 27.18], [2.87, 6.23, 26.72], [1.46, 4.26, 27.09], [4.05, 6.13, 28.77], [0.05, 16.28, 28.65], [-0.1, 4.46, 29.05], [-1.06, 10.45, 29.19], [4.31, 10.13, 7.88], [-0.42, 12.36, 8.64], [-0.43, 8.14, 8.69], [-1.75, 6.2, 8.06], [-4.4, 8.08, 10.21], [2.95, 10.24, 10.16], [-2.93, 6.1, 10.21], [1.48, 12.41, 10.4], [-1.48, 6.02, 12.25], [-0.02, 16.51, 12.38], [-0.01, 12.34, 12.38], [4.35, 10.36, 12.41], [1.46, 12.27, 14.34], [-2.93, 6.12, 14.43], [2.93, 10.28, 14.43], [-4.39, 8.29, 14.52], [4.39, 10.21, 16.42], [-0.0, 4.06, 16.51], [0.0, 16.53, 16.51], [-1.46, 6.23, 16.6], [-4.39, 8.14, 18.5], [2.93, 10.31, 18.59], [-2.93, 6.16, 18.59], [1.46, 12.48, 18.67], [-1.46, 6.08, 20.57], [0.0, 16.56, 20.66], [-0.0, 4.09, 20.66], [-1.46, 2.11, 20.75], [1.46, 12.33, 22.65], [-2.93, 6.19, 22.74], [2.93, 10.34, 22.74], [1.46, 8.35, 22.83], [4.34, 10.25, 24.79], [-0.05, 12.37, 24.75], [0.0, 0.0, 24.79], [-1.39, 6.25, 24.86], [-4.24, 8.23, 26.66], [2.88, 10.32, 27.02], [-2.92, 6.17, 26.76], [1.47, 12.52, 26.83], [-1.91, 6.08, 28.94], [0.01, 7.99, 28.99], [0.03, 12.77, 28.77], [-0.97, 2.12, 28.84], [0.61, 7.47, 52.6], [3.94, 7.74, 52.01], [0.77, 3.42, 51.82], [3.83, 9.74, 51.45], [2.23, 6.53, 51.64], [0.26, 0.99, 51.35], [-3.26, 10.95, 50.38], [1.68, 8.22, 50.02], [4.06, 9.92, 49.38], [2.09, 4.36, 49.01], [0.34, 1.04, 49.05], [3.6, 7.51, 48.56], [0.39, 3.16, 48.39], [-2.36, 11.59, 47.75], [5.46, 8.83, 47.05], [2.36, 8.71, 46.47], [-4.18, 10.29, 46.29], [2.29, 6.57, 45.81], [4.03, 9.89, 45.79], [2.08, 4.34, 45.42], [-0.26, 2.7, 44.77], [4.66, 8.26, 44.33], [2.32, 6.61, 43.68], [0.37, 1.07, 43.31], [2.11, 4.38, 43.29], [2.72, 8.97, 42.81], [-3.82, 10.56, 42.63], [-1.06, 2.13, 42.05], [0.89, 7.67, 41.31], [3.99, 7.79, 40.73], [0.77, 3.43, 40.55], [4.06, 9.92, 40.07], [2.32, 6.61, 40.05], [0.37, 1.07, 39.68], [-3.15, 11.03, 39.03], [1.69, 8.24, 38.59], [4.03, 9.88, 37.94], [2.07, 4.35, 37.57], [0.33, 1.03, 37.55], [3.62, 7.52, 37.07], [0.41, 3.17, 36.89], [-2.35, 11.6, 36.31], [5.38, 8.82, 35.62], [2.32, 8.68, 34.97], [-4.17, 10.32, 34.9], [2.26, 6.56, 34.31], [3.99, 9.86, 34.35], [2.04, 4.36, 34.01], [-0.26, 2.68, 33.35], [4.57, 8.28, 32.87], [2.3, 6.45, 32.11], [0.41, 1.04, 31.99], [2.06, 4.31, 31.89], [2.69, 8.81, 31.35], [-3.92, 10.61, 31.39], [-1.37, 1.99, 30.63], [2.56, 4.7, 52.6], [0.04, 13.28, 52.01], [-3.14, 8.96, 51.82], [-0.07, 15.28, 51.45], [-1.67, 12.07, 51.64], [-3.64, 6.53, 51.35], [-1.31, 8.18, 50.38], [3.64, 5.45, 50.02], [0.16, 15.46, 49.38], [-1.81, 9.9, 49.01], [-3.56, 6.58, 49.05], [-0.3, 13.05, 48.56], [-3.51, 8.7, 48.39], [-0.41, 8.82, 47.75], [1.55, 14.37, 47.05], [-1.54, 14.25, 46.47], [-2.23, 7.52, 46.29], [-1.62, 12.11, 45.81], [0.12, 15.43, 45.79], [-1.83, 9.88, 45.42], [-4.17, 8.24, 44.77], [0.75, 13.8, 44.33], [-1.58, 12.15, 43.68], [-3.53, 6.61, 43.31], [-1.79, 9.92, 43.29], [-1.18, 14.51, 42.81], [-1.87, 7.79, 42.63], [-4.97, 7.67, 42.05], [2.84, 4.9, 41.31], [0.08, 13.33, 40.73], [-3.13, 8.97, 40.55], [0.16, 15.46, 40.07], [-1.58, 12.15, 40.05], [-3.53, 6.61, 39.68], [-1.2, 8.26, 39.03], [3.64, 5.47, 38.59], [0.12, 15.43, 37.94], [-1.83, 9.89, 37.57], [-3.57, 6.57, 37.55], [-0.28, 13.07, 37.07], [-3.49, 8.71, 36.89], [-0.4, 8.83, 36.31], [1.6, 14.35, 35.57], [-1.52, 14.24, 34.91], [-2.31, 7.5, 34.5], [-1.65, 12.09, 34.34], [0.16, 15.45, 34.41], [-1.82, 9.94, 33.89], [-4.31, 8.38, 33.49], [0.96, 13.89, 32.87], [-1.67, 12.22, 32.18], [-3.59, 6.41, 31.28], [-2.0, 9.84, 31.71], [-1.02, 14.5, 31.6], [-2.06, 7.74, 31.86], [-5.09, 7.79, 30.62], [-1.34, 10.24, 52.6], [1.99, 10.51, 52.01], [-1.19, 6.19, 51.82], [1.88, 12.51, 51.45], [0.28, 9.3, 51.64], [-1.69, 3.76, 51.35], [0.64, 5.41, 50.38], [-0.27, 10.99, 50.02], [2.11, 12.69, 49.38], [0.14, 7.13, 49.01], [-1.61, 3.81, 49.05], [1.65, 10.28, 48.56], [-1.56, 5.93, 48.39], [1.54, 6.05, 47.75], [3.5, 11.6, 47.05], [0.41, 11.48, 46.47], [-0.28, 4.75, 46.29], [0.33, 9.34, 45.81], [2.07, 12.66, 45.79], [0.12, 7.11, 45.42], [-2.22, 5.47, 44.77], [2.71, 11.03, 44.33], [0.37, 9.38, 43.68], [-1.58, 3.84, 43.31], [0.16, 7.15, 43.29], [0.77, 11.74, 42.81], [0.08, 5.02, 42.63], [-3.02, 4.9, 42.05], [-1.06, 10.44, 41.31], [2.04, 10.56, 40.73], [-1.18, 6.2, 40.55], [2.11, 12.69, 40.07], [0.37, 9.38, 40.05], [-1.58, 3.84, 39.68], [0.76, 5.49, 39.03], [-0.26, 11.01, 38.59], [2.07, 12.66, 37.94], [0.12, 7.12, 37.57], [-1.62, 3.8, 37.55], [1.67, 10.29, 37.07], [-1.54, 5.94, 36.89], [1.55, 6.06, 36.31], [3.5, 11.59, 35.56], [0.43, 11.49, 34.82], [-0.27, 4.78, 34.9], [0.28, 9.29, 34.33], [2.15, 12.69, 34.32], [0.14, 7.04, 33.88], [-2.11, 5.28, 33.1], [2.75, 10.95, 32.8], [0.39, 9.28, 32.2], [-1.45, 3.7, 31.93], [0.01, 7.15, 31.72], [0.65, 11.62, 31.79], [0.2, 4.62, 30.83], [0.96, 13.25, 30.16]], "relaxed_positions_A": [[-1.55, 10.13, 7.88], [-0.42, 4.05, 8.64], [5.42, 8.14, 8.69], [4.11, 6.2, 8.06], [1.46, 8.08, 10.21], [-2.91, 10.24, 10.16], [2.93, 6.1, 10.21], [1.48, 4.1, 10.4], [-1.48, 14.33, 12.25], [-0.02, 8.2, 12.38], [-0.01, 4.03, 12.38], [-1.5, 10.36, 12.41], [1.46, 3.96, 14.34], [2.93, 6.12, 14.43], [-2.93, 10.28, 14.43], [1.46, 8.29, 14.52], [-1.46, 10.21, 16.42], [0.0, 12.37, 16.51], [0.0, 8.22, 16.51], [-1.46, 14.54, 16.6], [1.46, 8.14, 18.5], [-2.93, 10.31, 18.59], [2.93, 6.16, 18.59], [1.46, 4.17, 18.67], [-1.46, 14.39, 20.57], [0.0, 8.25, 20.66], [0.0, 12.4, 20.66], [-1.46, 10.42, 20.75], [1.46, 4.02, 22.65], [2.93, 6.19, 22.74], [-2.93, 10.34, 22.74], [-4.39, 8.35, 22.83], [-1.58, 10.25, 24.81], [0.03, 4.05, 24.86], [-0.04, 8.32, 24.8], [-1.42, 14.6, 24.85], [1.38, 8.18, 26.79], [-2.82, 10.42, 27.19], [2.86, 6.24, 26.71], [1.45, 4.25, 27.1], [4.01, 6.13, 28.79], [0.01, 16.27, 28.65], [-0.1, 4.48, 29.06], [-1.07, 10.45, 29.19], [4.31, 10.13, 7.88], [-0.42, 12.36, 8.64], [-0.43, 8.14, 8.69], [-1.75, 6.2, 8.06], [-4.4, 8.08, 10.21], [2.95, 10.24, 10.16], [-2.93, 6.1, 10.21], [1.48, 12.41, 10.4], [-1.48, 6.02, 12.25], [-0.02, 16.51, 12.38], [-0.01, 12.34, 12.38], [4.35, 10.36, 12.41], [1.46, 12.27, 14.34], [-2.93, 6.12, 14.43], [2.93, 10.28, 14.43], [-4.39, 8.29, 14.52], [4.39, 10.21, 16.42], [0.0, 4.06, 16.51], [0.0, 16.53, 16.51], [-1.46, 6.23, 16.6], [-4.39, 8.14, 18.5], [2.93, 10.31, 18.59], [-2.93, 6.16, 18.59], [1.46, 12.48, 18.67], [-1.46, 6.08, 20.57], [0.0, 16.56, 20.66], [0.0, 4.09, 20.66], [-1.46, 2.11, 20.75], [1.46, 12.33, 22.65], [-2.93, 6.19, 22.74], [2.93, 10.34, 22.74], [1.46, 8.35, 22.83], [4.34, 10.25, 24.8], [-0.07, 12.36, 24.74], [0.0, -0.0, 24.8], [-1.39, 6.25, 24.87], [-4.25, 8.22, 26.68], [2.88, 10.33, 27.02], [-2.96, 6.14, 26.75], [1.44, 12.5, 26.82], [-1.92, 6.09, 28.93], [-0.0, 7.98, 29.03], [0.01, 12.78, 28.77], [-0.96, 2.14, 28.85], [0.64, 7.46, 52.6], [3.97, 7.74, 52.02], [0.79, 3.42, 51.83], [3.86, 9.74, 51.45], [2.26, 6.53, 51.64], [0.28, 0.99, 51.36], [-3.23, 10.95, 50.39], [1.71, 8.22, 50.03], [4.09, 9.92, 49.38], [2.12, 4.36, 49.02], [0.37, 1.04, 49.05], [3.62, 7.51, 48.56], [0.42, 3.15, 48.39], [-2.33, 11.59, 47.75], [5.48, 8.83, 47.05], [2.39, 8.7, 46.48], [-4.16, 10.29, 46.29], [2.31, 6.57, 45.81], [4.05, 9.89, 45.79], [2.1, 4.34, 45.42], [-0.24, 2.7, 44.78], [4.68, 8.26, 44.33], [2.35, 6.61, 43.68], [0.39, 1.06, 43.32], [2.14, 4.38, 43.29], [2.75, 8.97, 42.81], [-3.79, 10.56, 42.63], [-1.04, 2.13, 42.06], [0.91, 7.67, 41.31], [4.01, 7.79, 40.74], [0.8, 3.43, 40.55], [4.09, 9.92, 40.08], [2.35, 6.61, 40.05], [0.4, 1.07, 39.68], [-3.12, 11.02, 39.04], [1.71, 8.24, 38.59], [4.05, 9.88, 37.95], [2.1, 4.35, 37.58], [0.36, 1.03, 37.55], [3.65, 7.52, 37.07], [0.43, 3.16, 36.89], [-2.32, 11.6, 36.32], [5.41, 8.81, 35.64], [2.35, 8.67, 35.0], [-4.15, 10.32, 34.9], [2.29, 6.56, 34.31], [4.02, 9.85, 34.36], [2.06, 4.36, 34.01], [-0.24, 2.67, 33.37], [4.59, 8.28, 32.89], [2.35, 6.44, 32.13], [0.42, 1.05, 31.99], [2.09, 4.31, 31.89], [2.7, 8.8, 31.36], [-3.9, 10.62, 31.4], [-1.37, 2.0, 30.65], [2.59, 4.69, 52.6], [0.06, 13.28, 52.02], [-3.11, 8.96, 51.83], [-0.04, 15.28, 51.45], [-1.65, 12.07, 51.64], [-3.62, 6.53, 51.36], [-1.28, 8.18, 50.39], [3.66, 5.45, 50.03], [0.19, 15.46, 49.38], [-1.78, 9.9, 49.02], [-3.53, 6.58, 49.05], [-0.28, 13.05, 48.56], [-3.48, 8.69, 48.39], [-0.38, 8.82, 47.75], [1.58, 14.37, 47.05], [-1.52, 14.24, 46.48], [-2.2, 7.52, 46.29], [-1.59, 12.11, 45.81], [0.15, 15.43, 45.79], [-1.8, 9.88, 45.42], [-4.14, 8.24, 44.78], [0.78, 13.8, 44.33], [-1.56, 12.15, 43.68], [-3.51, 6.6, 43.32], [-1.76, 9.92, 43.29], [-1.16, 14.51, 42.81], [-1.84, 7.79, 42.63], [-4.94, 7.67, 42.06], [2.86, 4.9, 41.31], [0.11, 13.33, 40.74], [-3.11, 8.97, 40.55], [0.19, 15.46, 40.08], [-1.56, 12.15, 40.05], [-3.51, 6.61, 39.68], [-1.17, 8.25, 39.04], [3.67, 5.47, 38.59], [0.15, 15.42, 37.95], [-1.8, 9.89, 37.58], [-3.54, 6.57, 37.55], [-0.25, 13.06, 37.07], [-3.47, 8.7, 36.89], [-0.37, 8.83, 36.32], [1.61, 14.34, 35.59], [-1.5, 14.23, 34.94], [-2.29, 7.48, 34.48], [-1.63, 12.09, 34.34], [0.19, 15.45, 34.41], [-1.8, 9.93, 33.9], [-4.3, 8.39, 33.49], [1.01, 13.89, 32.87], [-1.63, 12.21, 32.19], [-3.57, 6.43, 31.23], [-1.98, 9.83, 31.72], [-1.0, 14.49, 31.61], [-2.05, 7.73, 31.87], [-5.09, 7.8, 30.62], [-1.31, 10.23, 52.6], [2.02, 10.51, 52.02], [-1.16, 6.19, 51.83], [1.91, 12.51, 51.45], [0.3, 9.3, 51.64], [-1.67, 3.76, 51.36], [0.67, 5.41, 50.39], [-0.24, 10.99, 50.03], [2.14, 12.69, 49.38], [0.17, 7.13, 49.02], [-1.58, 3.81, 49.05], [1.67, 10.28, 48.56], [-1.53, 5.92, 48.39], [1.57, 6.05, 47.75], [3.53, 11.6, 47.05], [0.44, 11.47, 46.48], [-0.25, 4.75, 46.29], [0.36, 9.34, 45.81], [2.1, 12.66, 45.79], [0.15, 7.11, 45.42], [-2.19, 5.47, 44.78], [2.73, 11.03, 44.33], [0.4, 9.38, 43.68], [-1.56, 3.83, 43.32], [0.19, 7.15, 43.29], [0.79, 11.74, 42.81], [0.11, 5.02, 42.63], [-2.99, 4.9, 42.06], [-1.04, 10.44, 41.31], [2.06, 10.56, 40.74], [-1.15, 6.2, 40.55], [2.14, 12.69, 40.08], [0.39, 9.38, 40.05], [-1.56, 3.84, 39.68], [0.78, 5.48, 39.04], [-0.24, 11.01, 38.59], [2.1, 12.65, 37.95], [0.15, 7.12, 37.58], [-1.59, 3.8, 37.55], [1.7, 10.29, 37.07], [-1.52, 5.93, 36.89], [1.58, 6.06, 36.32], [3.52, 11.58, 35.58], [0.45, 11.49, 34.86], [-0.24, 4.78, 34.91], [0.3, 9.29, 34.34], [2.18, 12.69, 34.32], [0.17, 7.05, 33.89], [-2.04, 5.27, 33.17], [2.77, 10.96, 32.83], [0.42, 9.29, 32.22], [-1.43, 3.71, 31.96], [0.03, 7.15, 31.74], [0.69, 11.62, 31.77], [0.21, 4.64, 30.83], [0.94, 13.28, 30.14]], "largest_force_eV_per_A": 0.051}, "notes_on_the_results": {"warnings": ["The joined cell has rearranged, moving an atom of O in SrIn₂O₄ by 2.0 Å, and another search could end elsewhere.", "The crystals have begun to react or mix, and the values include that. These atoms have lost at least half of their shortest bonds to their own crystal, and are bonded to the other: 1 O of SrIn₂O₄ (from In to Al)."]}, "run_times": ["structure search with the learned potential PET-MAD and D3 (256 atoms): 535 s on 16 vCPUs (AMD EPYC).", "r²SCAN+rVV10 potentials and edges of a bulk crystal in our DFT code, 2 runs (4 to 28 atoms): 4 to 10 s each on 16 vCPUs (AMD EPYC).", "HSE06 band edges of a bulk crystal in our DFT code (4 atoms): 7 s on 16 vCPUs (AMD EPYC).", "HSE06 band edges of a bulk crystal in our DFT code (28 atoms): 8 s on 60 vCPUs (AMD EPYC).", "r²SCAN+rVV10 relaxation of a slab in our DFT code, 3 runs (88 to 256 atoms): 71 to 1,257 s each on 16 vCPUs (Intel Xeon).", "r²SCAN+rVV10 single point of a slab in our DFT code, 3 runs (88 to 256 atoms): 44 to 304 s each on 16 vCPUs (AMD EPYC, Intel Xeon)."]}